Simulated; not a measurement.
{"formula": "FrCmSe4", "space_group": "P4/nbm", "property": "effective masses", "method": {"name": "r²SCAN+rVV10 without spin–orbit coupling or phonons, as the bare bands' conductivity masses, averaged over each edge's carriers at 300 K", "program": "The DFT code and BoltzTraP2 26.3.1", "known_error": "We have no test on magnets or on f bands, whose masses depend strongly on the functional."}, "notes": ["A carrier's mass is the harmonic mean over directions.", "The distance to the next band is the least at one k-point, among the states within 0.1 eV of the edge.", "The moments are held in their order, which a real crystal may have lost at 300 K. Another order, even of nearly the same energy, can halve or double a heavy mass.", "Values are capped at 50 mₑ. A heavier mass is only rough, and the interpolation's noise can make it far too light.", "In reality an actinide's 5f bands are much changed by spin–orbit coupling and by correlation, which are left out, so the figures for any edge that is made of them are only a rough guide.", "Coordinates of k are in the reciprocal axes of the conventional cell.", "The remaining notes are on the crystal's structure and ground state.", "Nearly all the compounds of Cm and Fr from which the hull is built are copies of like elements' compounds, so a missing competing phase is likelier than usual.", "r²SCAN+rVV10 can choose the wrong magnetic order, or give one to a crystal that really has none."], "caution": "The crystal's structure or ground state is in some doubt; see the notes after the results.", "structure": {"origin_choice": 2, "cell": {"a": 6.342, "c": 9.122}, "sites": [["Fr", "2a", 0.25, 0.25, 0], ["Cm", "2b", 0.25, 0.25, 0.5], ["Se", "8m", 0.1162, 0.8838, 0.3098]], "relaxed_in": "r²SCAN+rVV10", "starting_structure": "a guess, made by putting other elements into another crystal's structure, with its cell estimated from like compounds, by learned potentials and a fit to DFT's volumes"}, "values": {"electron_mass_mₑ": 0.51, "electron_masses_by_direction_mₑ": {"in the ab plane": 0.36, "along c": 2.3}, "electron_density_of_states_mass_mₑ": 1.8, "effective_density_of_conduction_states_at_300_K_per_cm3": 6.1e+19, "conduction_bottom_at": "near k = (0.27, 0.27, 0.03)", "distance_to_the_next_conduction_band_of_its_spin_eV": 0.24, "hole_mass_mₑ": 0.6, "hole_masses_by_direction_mₑ": {"in the ab plane": 0.4, "along c": "over 50"}, "hole_density_of_states_mass_mₑ": 1.4, "effective_density_of_valence_states_at_300_K_per_cm3": 4.2e+19, "valence_top_at": "Γ", "distance_to_the_next_valence_band_of_its_spin_eV": 0.57}, "ground_state": {"method": "r²SCAN+rVV10", "program": "dft", "energy_above_hull_meV_per_atom": 0, "magnetic_order": "antiferromagnetic"}, "notes_on_the_results": {"notes": ["Holes, whose edge lies at Γ: 0.40 mₑ in the ab plane and 570 along c, with a harmonic mean of 0.60. Their density-of-states mass, with all bands and valleys, is 1.41 mₑ. At the edge's own wavevector, the next band of its spin lies 0.66 eV lower. Among the states within 0.1 eV of the edge, that vertical distance falls to about 0.57 eV.", "The remaining notes are on the crystal's structure and ground state.", "At its size, the gap in r²SCAN+rVV10 is typically 20 to 40% too narrow, by our tests, and can be under half the real one."]}, "run_times": {"this_property": ["r²SCAN+rVV10 single point with band energies, 7 runs (12 atoms, 100 k-points, spin-polarised): from 64 s (bands at 1 k-point) to 6.1 min (bands at 320 k-points) on 16 vCPUs, summing to 24 min.", "BoltzTraP2, band interpolation and Boltzmann transport (12 atoms, 10 bands, 626 irreducible k-points): 14 s on 4 vCPUs (AMD EPYC).", "Together these used 6.4 vCPU-hours."]}}